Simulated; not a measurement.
{"reaction": "Si(CH3)3(NHSi(CH3)3) + Si(OH)(NH2)3 → Si(CH3)3(OSi(NH2)3) + Si(CH3)3(NH2)", "site": "Si(OH)(NH2)3 stands for a silanol on nitride. The surface is silicon nitride.", "what": "Exchange. It breaks Si–N and H–O, and makes Si–O and H–N.", "about": "In area-selective deposition, unwanted growth often starts at a few sites or flaws of the surface that should stay bare. This is one first reaction at such a site, of a precursor, a fragment of one, an inhibitor, a co-reactant or a by-product. The second reactant is a small molecule that stands for one site of a surface, and its other groups only cap the bonds that would go on into the solid. It's free in the gas, so it lacks the solid's stiffness, crowding and neighbouring sites, and a cap that bends round and binds can set a value or a trend. Each molecule is taken as a monomer, though some dimerise, as many of Al's do. The entropies and rates are those of two free molecules, so they don't give a chance of sticking to a surface. The reaction was listed by rule, so the same pair may react faster in another way, and its molecules may never have been made. A complex may be held by a cap, and needn't be the lowest. Formulas show which atoms were joined at the start, and no multiple bonds.", "method": {"program": "PySCF 2.15.1, in Gaussian basis sets with density fitting. Elements beyond Kr have scalar-relativistic core potentials, and lighter ones no relativity.", "search": "The learned potential OrbMol-v2 searched each molecule's shapes, conformers and spins. It sought the path from random guesses with the bonds half made, and by drawing the free molecules together, and followed each saddle down on both sides. Isomers of one complex are taken to interconvert freely.", "structures": "The lowest few forms of each molecule and the lowest path's saddles were relaxed in ωB97X-D3(BJ), in def2-TZVP with def2-SVP on C and H. So were that path's intermediates, and the reactants' complex and the deepest one where the potential binds them by over 34 kJ/mol, in one whole spin. That functional also gave the harmonic vibrations (by finite differences), the dipoles, the Mayer bond orders and the Hirshfeld charges, whose free atoms are spherical, spin-restricted Hartree–Fock ones.", "energies": "Single points on those structures in def2-TZVPD, with no counterpoise correction. ωB97M-V is the main method, and each molecule has the spin that is lowest in it. Open shells are unrestricted, and so is a singlet saddle, pair's complex or molecule with a partly filled d shell, where ωB97X-D3(BJ) finds that lower. Those states were tested for stability only in that functional, from which the others start. The d⁰ molecules of Cr, Ru and Os were tested too, unless a doubt says otherwise, but are taken as open shells only where all four functionals prefer that by 8 kJ/mol or more, since exact exchange favours it. Other singlet molecules are restricted and untested. r²SCAN has no exact exchange, and usually puts barriers too low. Spin–orbit coupling is left out, but for the levels of free O, OH and halogen atoms, which are from separate first-order PBE0 runs in our DFT code.", "thermal_terms": "Ideal gases at 1 bar, of rigid rotors with unscaled harmonic vibrations, each in one conformer. The entropy of modes under about 100 cm⁻¹ is damped by Grimme's formula. All the methods share these terms.", "rates": "Transition-state theory from the free reactants over each saddle, with Eckart's tunnelling. That is in series with their meeting, as hard spheres 5 Å across, and with the products' parting, by detailed balance with such a meeting (or for a single product, with its falling apart at kT/h). They're forward rates, in the limit of high pressure, with any complex in a steady state. An error of 10 kJ/mol changes one eightfold at 300 °C. The shared entropies' error can be tenfold too, and isn't in the spread."}, "known_errors": ["Against measurements on small molecules, ωB97M-V missed three of our five marks. Its reaction enthalpies are off by 7 kJ/mol on average (8%) in 27 cases with no transition metal, which passed, and by 20 (24%) in 14 with one, which missed. Its 16 rates of abstraction are off threefold on average, which passed. Its 12 other rates are off twentyfold, and their changes between like cases by 106%, which missed. The worst are its only two of transition metals: Ti(NMe2)4 with NH3 is ten million times too slow, for no known reason, and Fe(CO)4 with H2, which changes spin, 20,000 times too fast. Its 20 activation energies are off by 7 kJ/mol (42%), which missed. In that order CCSD(T), which lacks that Ti case, is off by 6%, 16%, elevenfold, eightfold and 21%. Four more cases have no calculated rate. Nearly all the rates are of silanes and germanes, and none is of Mo, W, Ru, Rh or Ir, nor of an exchange between centres, a silylation, an addition to an oxo or a transfer of O.", "In 47 random cases with a rate, most of them small, a separate search from other random starts gave one over ten times higher in 1 (2%), by 300,000 times, and over ten times lower in 2.", "DFT refines only the potential's lowest saddle for a stage, unless that fails. ", "No site's model was checked against a measurement on a surface. So a small difference between two sites may be chance."], "molecules": {"Si(CH3)3(NHSi(CH3)3)": {"spin": "singlet", "reacting_bonds": ["Si–N 1.73 Å, order 1.08"], "charges_e": ["Si +0.42"], "dipole_D": 0.46, "symmetry_number": 2}, "Si(OH)(NH2)3": {"spin": "singlet", "reacting_bonds": ["H–O 0.96 Å, order 0.94"], "dipole_D": 1.44, "symmetry_number": 1}, "Si(CH3)3(OSi(NH2)3)": {"spin": "singlet", "reacting_bonds": ["Si–O 1.65 Å, order 1.10"], "charges_e": ["Si +0.45"], "dipole_D": 0.87, "symmetry_number": 1}, "Si(CH3)3(NH2)": {"spin": "singlet", "reacting_bonds": ["H–N 1.01 Å, order 0.95"], "dipole_D": 0.75, "symmetry_number": 1}}, "reaction_enthalpy_at_298_K_kJ_mol": {"ωB97M-V": -54.2, "PW6B95-D3(BJ)": -54.7, "PBE0-D3(BJ)": -51.0, "r²SCAN-D4": -56.5, "range": "5.5 kJ/mol, 10% of their mean size", "signs": "agree"}, "of_which_zero_point_kJ_mol": 0.4, "reaction_entropy_at_298_K_J_mol_K": 5.7, "ωB97M-V_reaction_free_energy_at_1_bar_kJ_mol": {"100 °C": -56.2, "200 °C": -56.5, "300 °C": -56.7, "400 °C": -56.8}, "paths": [{"whole_spin": "singlet", "tries": 224, "path": "The lowest found. A lower one may exist.", "stages": [{"saddle_between": "the reactants' complex and the products' complex, by descents on the potential, whose saddle is like this one", "imaginary_mode_cm-1": "253i", "enthalpy_over_the_free_reactants_at_298_K_kJ_mol": {"ωB97M-V": 84.0, "PW6B95-D3(BJ)": 83.2, "PBE0-D3(BJ)": 79.9, "r²SCAN-D4": 80.0, "range": "4.1 kJ/mol, 5% of their mean size", "signs": "agree"}, "of_which_zero_point_kJ_mol": 7.7, "entropy_at_298_K_J_mol_K": -217.5, "parting": ["Si–N 1.88 Å, order 0.79", "H–O 1.50 Å, order 0.18"], "forming": ["Si–O 2.26 Å, order 0.35", "H–N 1.08 Å, order 0.74"], "charge_on_the_first_reactants_atoms_e": 0.26, "structure_Å": "C 0.00 0.00 0.00; H 0.86 -0.62 0.30; H -0.90 -0.53 0.36; H 0.07 0.98 0.49; Si 0.02 0.10 -1.86; C 1.59 0.59 -2.76; H 2.16 1.29 -2.14; H 1.34 1.12 -3.69; H 2.20 -0.28 -3.01; C -0.14 -1.74 -2.36; H -1.03 -2.24 -1.95; H -0.16 -1.86 -3.46; H 0.74 -2.29 -2.00; N -1.59 0.65 -2.67; H -1.64 0.30 -3.62; Si -3.19 0.57 -1.84; C -3.15 1.73 -0.40; H -2.39 1.44 0.33; H -2.92 2.76 -0.73; H -4.14 1.73 0.09; C -4.42 1.12 -3.13; H -4.20 2.14 -3.48; H -5.44 1.12 -2.72; H -4.42 0.45 -4.01; C -3.56 -1.19 -1.33; H -3.51 -1.88 -2.18; H -2.86 -1.55 -0.56; H -4.58 -1.23 -0.92; N 1.71 4.11 -1.10; H 2.12 3.93 -2.00; H 2.06 4.96 -0.69; Si 0.05 3.66 -0.87; N -1.20 4.79 -1.31; H -1.19 5.70 -0.87; H -1.40 4.89 -2.30; N -0.09 3.64 0.85; H -0.99 3.57 1.30; H 0.65 3.27 1.42; O -0.21 2.34 -1.73; H -1.26 1.68 -2.59"}], "lowest_complexes_found": [{"what": "the products' complex", "enthalpy_over_the_free_reactants_at_298_K_kJ_mol": {"ωB97M-V": -83.1, "PW6B95-D3(BJ)": -83.8, "PBE0-D3(BJ)": -82.5, "r²SCAN-D4": -84.6, "range": "2.1 kJ/mol, 3% of their mean size", "signs": "agree"}, "entropy_at_298_K_J_mol_K": -183.3, "parting": ["Si–N 4.15 Å, order 0.00", "H–O 2.18 Å, order 0.03"], "forming": ["Si–O 1.65 Å, order 1.06", "H–N 1.01 Å, order 0.94"], "charge_on_the_first_reactants_atoms_e": 0.08}, {"what": "the reactants' complex", "enthalpy_over_the_free_reactants_at_298_K_kJ_mol": {"ωB97M-V": -33.8, "PW6B95-D3(BJ)": -32.5, "PBE0-D3(BJ)": -38.4, "r²SCAN-D4": -36.4, "range": "5.9 kJ/mol, 17% of their mean size", "signs": "agree"}, "entropy_at_298_K_J_mol_K": -192.5, "parting": ["Si–N 1.74 Å, order 1.01", "H–O 0.98 Å, order 0.88"], "forming": ["Si–O 3.63 Å, order 0.03", "H–N 1.98 Å, order 0.08"], "charge_on_the_first_reactants_atoms_e": 0.04}]}], "rates": {"°C": [100, 200, 300, 400], "log10_rate_constant_cm3_per_molecule_and_s": {"ωB97M-V": [-29.6, -27.1, -25.4, -24.2], "PW6B95-D3(BJ)": [-29.5, -27.0, -25.3, -24.2], "PBE0-D3(BJ)": [-29.1, -26.6, -25.0, -23.9], "r²SCAN-D4": [-29.1, -26.6, -25.0, -23.9], "range": [0.5, 0.5, 0.4, 0.3]}, "ωB97M-V_log10_chance_per_collision": [-20.1, -17.6, -16.0, -14.8], "ωB97M-V_limited_at_300_°C_by": "a saddle", "ωB97M-V_tunnelling_factor_at_the_highest_saddle": [1.0, 1.0, 1.0, 1.0]}, "run_times": ["search over shapes, conformers and spins, with the learned potential OrbMol-v2 (28 atoms): 100 s on 16 vCPUs (AMD EPYC).", "ωB97X-D3(BJ) relaxations and vibrations, and single points in four functionals, in PySCF, 3 runs (12 to 28 atoms): 212 to 2,268 s each on 8 vCPUs (AMD EPYC, Intel Xeon).", "search over shapes, conformers and spins, with the learned potential OrbMol-v2, 3 runs (12 to 24 atoms): 22 to 97 s each on 4 vCPUs (Intel Xeon).", "ωB97X-D3(BJ) relaxations and vibrations, and single points in four functionals, in PySCF (24 atoms): 1,350 s on 16 vCPUs (AMD EPYC).", "search for a reaction's path, with the learned potential OrbMol-v2, 2 runs (40 atoms): 1,508 to 2,394 s each on 16 vCPUs (AMD EPYC, Intel Xeon).", "ωB97X-D3(BJ) saddle search and vibrations, and single points in four functionals, in PySCF (40 atoms): 4,926 s on 32 vCPUs (AMD EPYC).", "ωB97X-D3(BJ) relaxation of a complex, its vibrations, and single points in four functionals, in PySCF, 2 runs (40 atoms): 4,127 to 6,168 s each on 32 vCPUs (AMD EPYC)."]}